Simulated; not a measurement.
{"material": "Fm-3m ScSb(100) on Cmc2₁ BaMgF₄(010)", "family": "metals on semiconductors and insulators", "design": {"substrate": "BaMgF4", "film": "ScSb", "fit": 1}, "method": "One abrupt interface between two stoichiometric slabs in vacuum, at 0 K, with the film strained to the substrate. Each crystal was relaxed beforehand in r²SCAN+rVV10 in VASP. The learned potential PET-MAD ranked its faces and endings, and with D3 chose the arrangement, and but for a ferromagnet set the film's thinning and inner displacements and each slab's far face, which DFT holds as they are. r²SCAN+rVV10 in our DFT code (PAW, 480 eV, dipole correction) relaxed up to 6 Å on each side of the interface, and the same atoms of each slab alone, for up to three pairs of endings. The values are those of the pair with the highest work of separation less what its two cuts cost in the potential. Band edges are those of the unstrained bulk crystals in HSE06, plus any spin–orbit shift from r²SCAN in VASP, lined up by the atoms' potentials in each slab's middle, and followed to the interface along any field there.", "check_against_measurements": {"summary": "The barriers were compared with published measurements on 249 pairs, whatever face was measured and with a pair's two barriers related by its measured gap, and were 0.45 eV off for electrons and 0.53 for holes (root mean square), with the largest misses on wide gaps. Their differences between two substrates under one metal beat predicting none, though for electrons only narrowly without the gaps of over 5 eV, but those between two metals on one substrate didn't: they were 0.44 eV off against 0.38, though 70% of those measured at 0.2 eV or more had the right sign. The works were compared with those of 62 pairs, mostly from liquid drops on ceramics or glass and then raised by 28% (the median by which the solid metals' calculated surface energies exceed their liquids' measured surface tensions), and were 0.76 J/m² too high on average, most of all on nitrides, SiC and diamond, and their differences were worse than predicting none (1.04 against 0.54 J/m²). The dipole is unchecked. Where two metals' barriers were calculated to differ by 0.65 eV or more, the measured difference was typically a third of that, so a ranking of metals is the calculation's, and may not hold in real contacts. The 25 electron barriers that were calculated at 0.6 eV or less, with 1.5 eV or more for holes, were 0.5 eV too low on average. About a fifth of the library was added after this comparison: most of its magnets, ordered alloys and semimetals, every crystal of over 24 atoms, and those with Pr, Nd or a noble gas. Eleven electron barriers with those metals, seven of them Cr's, were then 0.77 eV off, or 0.43 without Cr on BN, which was 2.2 eV too low. Three more were stopped unfinished.", "properties": {"electron barrier": {"bar": "missed, with an error in a change of substrate of 0.63 eV, against a bar of 0.40 and 1.31 for predicting no change", "least_change_taken_as_resolved": "0.65 eV"}, "hole barrier": {"bar": "missed, with an error in a change of substrate of 0.80 eV, against a bar of 0.40 and 1.71 for predicting no change", "least_change_taken_as_resolved": "0.8 eV"}}, "failed": {"a barrier's change between two metals on one substrate": "an error of 0.44 eV, against a bar of 0.40 and 0.38 for predicting no change", "work of separation": "an error in a change of 1.04 J/m², against a bar of 0.45 and 0.54 for predicting no change"}}, "known_limit": "Against measurements of liquid metals on crystals with a gap, this method's works of separation did worse than predicting no change. They are those of ideal, clean faces, and can be many times the measured ones, above all on diamond, SiC and nitrides. Our DFT code often warns that a k-mesh, which is shifted off Γ, lacks the crystal's symmetry. For 107 bulk crystals with that warning, the HSE06 gaps were within 0.1 eV of VASP's. Its effect on the slabs is untested.", "warnings": ["Nothing tests whether the two crystals would react, or whether this interface could be grown. Other faces, endings or oxygen contents can give very different values."], "substrate": {"formula": "BaMgF4", "space_group": "Cmc2_1", "lattice_lengths_A": [4.108, 14.245, 5.765], "face": "(010)", "cells_in_the_ending": 1, "outer_planes_before_relaxing": "F, F at 0.4 Å, Ba at 0.7 Å, MgF at 1.6 Å", "hse06_gap_eV": 9.46, "spin_orbit_coupling_included": true, "bare_ionisation_energy_eV": 10.08, "bare_electron_affinity_eV": 0.61}, "film": {"formula": "ScSb", "space_group": "Fm-3m", "lattice_lengths_A": [5.872, 5.872, 5.872], "face": "(100)", "cells_in_the_ending": 1, "outer_planes_before_relaxing": "ScSb, ScSb at 2.9 Å", "bare_work_function_eV": 4.27}, "fit": "4 cells of ScSb(100) on 3 of BaMgF₄(010), with [001] along [001], in 71.1 Å² and 140 atoms; the film is strained by +5.0% and −1.8% in the plane and −0.3% along its normal", "values": {"electron_barrier_eV": 2.22, "hole_barrier_eV": 7.24, "work_of_separation_J_per_m2": 0.42, "shortest_distance_across_A": 2.26, "interface_dipole_eV": 1.44}, "standard_errors": {}, "definitions": {"electron_barrier_eV": "The substrate's conduction edge less the Fermi level.", "hole_barrier_eV": "The Fermi level less the substrate's valence edge.", "work_of_separation_J_per_m2": "The energy to part the interface into two relaxed slabs, with the film still strained.", "shortest_distance_across_A": "The shortest distance between an atom of the substrate and one of the film.", "interface_dipole_eV": "How far joining raises the film's levels against the substrate's, from where a common vacuum level puts them."}, "search": ["the learned potential PET-MAD, with D3's dispersion, relaxed 32 placings, and has a work of separation of 0.56 J/m² for this one", "BaMgF₄ ends, before relaxing and in one cell of its face, in F, F at 0.4 Å, Ba at 0.7 Å, MgF at 1.6 Å", "ScSb ends, before relaxing and in one cell of its face, in ScSb, ScSb at 2.9 Å"], "other_endings": [], "bonding": "shortest distance across 2.26 Å (Sc–F, the film's atom first); contacts within 1.17 times their covalent radii and 0.7 Å of both atoms' shortest: Sc–F 4.2 per nm² at 2.26–2.36 Å, Sb–Ba 4.2 per nm² at 3.52–3.84 Å, Sc–Ba 1.4 per nm² at 3.84 Å", "structure": {"cell_A": [[0.0, 5.765, 0.0], [-12.325, 0.0, 0.0], [0.0, 0.0, 44.8]], "symbols": "F F Ba Mg F F F F Mg Ba F F F F Ba Mg F F F F Mg Ba F F F F Ba Mg F F F F Mg Ba F F F F Ba Mg F F F F Mg Ba F F F F Ba Mg F F F F Mg Ba F F F F Ba Mg F F F F Mg Ba F F F F Ba Mg F F F F Mg Ba F F F F Ba Mg F F F F Mg Ba F F F F Ba Mg F F F F Mg Ba F F Sc Sb Sc Sb Sc Sb Sc Sb Sc Sb Sc Sb Sc Sb Sc Sb Sc Sb Sc Sb Sc Sb Sc Sb Sc Sb Sc Sb Sc Sb Sc Sb", "substrate_atoms": 108, "positions_from_the_learned_potential_A": [[-6.16, 4.31, 6.79], [-6.16, 1.43, 7.17], [-8.22, 2.89, 7.66], [-6.16, 5.61, 8.24], [-8.22, 5.57, 8.41], [-6.16, 3.89, 9.32], [-6.16, 0.96, 9.87], [-8.22, 2.66, 10.7], [-6.16, 2.69, 10.84], [-8.22, 5.75, 11.67], [-6.16, 4.2, 12.03], [-6.16, 1.51, 12.39], [-8.22, 4.4, 13.92], [-4.11, 1.32, 14.28], [-6.16, 2.87, 14.64], [-8.22, 5.57, 15.47], [-6.16, 5.54, 15.59], [-8.22, 3.82, 16.4], [-8.22, 0.94, 17.03], [-6.16, 2.66, 17.84], [-8.22, 2.69, 17.96], [-6.16, 5.75, 18.79], [-8.22, 4.2, 19.15], [-4.11, 1.51, 19.52], [-6.16, 4.4, 21.04], [-6.16, 1.32, 21.41], [-8.22, 2.86, 21.71], [-6.13, 5.57, 22.6], [-8.2, 5.54, 22.74], [-6.13, 3.85, 23.61], [-6.17, 0.95, 24.25], [-4.11, 2.56, 25.19], [-6.22, 2.68, 25.24], [-4.06, 0.01, 25.82], [-6.01, 4.27, 26.27], [-6.92, 1.56, 26.86], [-2.05, 4.31, 6.79], [-2.05, 1.43, 7.17], [-4.11, 2.89, 7.66], [-2.05, 5.61, 8.24], [-4.11, 5.57, 8.41], [-2.05, 3.89, 9.32], [-2.05, 0.96, 9.87], [-4.11, 2.66, 10.7], [-2.05, 2.69, 10.84], [-4.11, 5.75, 11.67], [-2.05, 4.2, 12.03], [-2.05, 1.51, 12.39], [-4.11, 4.4, 13.92], [-0.0, 1.32, 14.28], [-2.05, 2.87, 14.64], [-4.11, 5.57, 15.47], [-2.05, 5.54, 15.59], [-4.11, 3.82, 16.4], [-4.11, 0.94, 17.03], [-2.05, 2.66, 17.84], [-4.11, 2.69, 17.96], [-2.05, 5.75, 18.79], [-4.11, 4.2, 19.15], [-0.0, 1.51, 19.52], [-2.05, 4.4, 21.04], [-2.05, 1.32, 21.41], [-4.1, 2.89, 21.68], [-2.06, 5.56, 22.6], [-4.1, 5.57, 22.77], [-2.08, 3.72, 23.48], [-2.01, 0.94, 24.22], [-12.3, 2.69, 25.11], [-2.01, 2.68, 25.16], [-12.22, 5.71, 25.77], [-2.05, 4.38, 25.97], [-1.82, 1.54, 26.84], [-10.27, 4.31, 6.79], [-10.27, 1.43, 7.17], [-0.0, 2.89, 7.66], [-10.27, 5.61, 8.24], [-0.0, 5.57, 8.41], [-10.27, 3.89, 9.32], [-10.27, 0.96, 9.87], [-12.32, 2.66, 10.7], [-10.27, 2.69, 10.84], [-12.33, 5.75, 11.67], [-10.27, 4.2, 12.03], [-10.27, 1.51, 12.39], [-12.33, 4.4, 13.92], [-8.22, 1.32, 14.28], [-10.27, 2.87, 14.64], [-12.33, 5.57, 15.47], [-10.27, 5.54, 15.59], [-12.33, 3.82, 16.4], [-12.33, 0.94, 17.03], [-10.27, 2.66, 17.84], [-12.33, 2.69, 17.96], [-10.27, 5.75, 18.79], [-12.33, 4.2, 19.15], [-8.22, 1.51, 19.52], [-10.27, 4.4, 21.04], [-10.27, 1.32, 21.41], [-0.01, 2.87, 21.7], [-10.31, 5.62, 22.58], [-0.02, 5.53, 22.72], [-10.32, 4.21, 23.95], [-10.33, 1.25, 23.92], [-8.24, 2.84, 24.93], [-10.27, 2.71, 25.23], [-8.23, 5.47, 25.54], [-10.41, 4.04, 26.77], [-10.01, 1.22, 26.36], [-4.61, 1.43, 37.72], [-4.6, 4.31, 38.01], [-4.6, 4.31, 35.0], [-4.61, 1.42, 34.91], [-4.63, 1.42, 31.99], [-4.61, 4.3, 32.15], [-4.6, 4.28, 29.4], [-4.54, 1.41, 29.08], [-10.77, 1.43, 37.72], [-10.77, 4.31, 38.01], [-10.77, 4.31, 35.0], [-10.77, 1.42, 34.91], [-10.82, 1.42, 31.99], [-10.77, 4.3, 32.02], [-10.66, 4.11, 29.01], [-10.84, 1.27, 29.12], [-7.69, 4.31, 37.72], [-7.68, 1.43, 38.01], [-7.68, 1.42, 35.0], [-7.69, 4.31, 34.91], [-7.76, 4.33, 31.97], [-7.69, 1.44, 32.0], [-7.51, 1.54, 28.98], [-7.66, 4.4, 29.07], [-1.52, 4.31, 37.72], [-1.52, 1.43, 38.01], [-1.52, 1.42, 35.0], [-1.53, 4.31, 34.91], [-1.46, 4.33, 31.97], [-1.56, 1.45, 32.04], [-1.53, 1.58, 29.03], [-1.53, 4.44, 29.06]], "relaxed_positions_A": [[-6.16, 4.31, 6.79], [-6.16, 1.43, 7.17], [-8.22, 2.89, 7.66], [-6.16, 5.61, 8.24], [-8.22, 5.57, 8.41], [-6.16, 3.89, 9.32], [-6.16, 0.96, 9.87], [-8.22, 2.66, 10.7], [-6.16, 2.69, 10.84], [-8.22, 5.75, 11.67], [-6.16, 4.2, 12.03], [-6.16, 1.51, 12.39], [-8.22, 4.4, 13.92], [-4.11, 1.32, 14.28], [-6.16, 2.87, 14.64], [-8.22, 5.57, 15.47], [-6.16, 5.54, 15.59], [-8.22, 3.82, 16.4], [-8.22, 0.94, 17.03], [-6.16, 2.66, 17.84], [-8.22, 2.69, 17.96], [-6.16, 5.75, 18.79], [-8.22, 4.2, 19.15], [-4.11, 1.51, 19.52], [-6.16, 4.4, 21.04], [-6.16, 1.32, 21.41], [-8.22, 2.85, 21.8], [-6.14, 5.56, 22.61], [-8.21, 5.54, 22.72], [-6.14, 3.79, 23.54], [-6.18, 0.93, 24.24], [-4.12, 2.55, 25.11], [-6.24, 2.66, 25.22], [-4.07, 0.06, 25.92], [-6.01, 4.29, 26.17], [-6.87, 1.57, 26.82], [-2.05, 4.31, 6.79], [-2.05, 1.43, 7.17], [-4.11, 2.89, 7.66], [-2.05, 5.61, 8.24], [-4.11, 5.57, 8.41], [-2.05, 3.89, 9.32], [-2.05, 0.96, 9.87], [-4.11, 2.66, 10.7], [-2.05, 2.69, 10.84], [-4.11, 5.75, 11.67], [-2.05, 4.2, 12.03], [-2.05, 1.51, 12.39], [-4.11, 4.4, 13.92], [0.0, 1.32, 14.28], [-2.05, 2.87, 14.64], [-4.11, 5.57, 15.47], [-2.05, 5.54, 15.59], [-4.11, 3.82, 16.4], [-4.11, 0.94, 17.03], [-2.05, 2.66, 17.84], [-4.11, 2.69, 17.96], [-2.05, 5.75, 18.79], [-4.11, 4.2, 19.15], [0.0, 1.51, 19.52], [-2.05, 4.4, 21.04], [-2.05, 1.32, 21.41], [-4.1, 2.87, 21.75], [-2.06, 5.55, 22.61], [-4.11, 5.56, 22.74], [-2.08, 3.7, 23.44], [-2.02, 0.94, 24.2], [-12.32, 2.71, 25.05], [-2.02, 2.68, 25.16], [-12.25, 5.71, 25.8], [-2.08, 4.4, 25.91], [-1.82, 1.55, 26.83], [-10.27, 4.31, 6.79], [-10.27, 1.43, 7.17], [-0.0, 2.89, 7.66], [-10.27, 5.61, 8.24], [-0.0, 5.57, 8.41], [-10.27, 3.89, 9.32], [-10.27, 0.96, 9.87], [-12.32, 2.66, 10.7], [-10.27, 2.69, 10.84], [-12.33, 5.75, 11.67], [-10.27, 4.2, 12.03], [-10.27, 1.51, 12.39], [-12.33, 4.4, 13.92], [-8.22, 1.32, 14.28], [-10.27, 2.87, 14.64], [-12.33, 5.57, 15.47], [-10.27, 5.54, 15.59], [-12.33, 3.82, 16.4], [-12.33, 0.94, 17.03], [-10.27, 2.66, 17.84], [-12.33, 2.69, 17.96], [-10.27, 5.75, 18.79], [-12.33, 4.2, 19.15], [-8.22, 1.51, 19.52], [-10.27, 4.4, 21.04], [-10.27, 1.32, 21.41], [-0.01, 2.84, 21.79], [-10.31, 5.63, 22.58], [-0.03, 5.53, 22.69], [-10.33, 4.22, 23.92], [-10.35, 1.31, 23.86], [-8.25, 2.85, 24.87], [-10.29, 2.74, 25.22], [-8.24, 5.47, 25.63], [-10.4, 4.08, 26.72], [-10.06, 1.23, 26.31], [-4.56, 1.46, 37.74], [-4.56, 4.34, 38.03], [-4.56, 4.33, 35.01], [-4.56, 1.45, 34.93], [-4.55, 1.45, 32.05], [-4.55, 4.33, 32.16], [-4.55, 4.32, 29.41], [-4.51, 1.45, 29.12], [-10.72, 1.46, 37.74], [-10.72, 4.34, 38.03], [-10.72, 4.33, 35.01], [-10.72, 1.45, 34.93], [-10.73, 1.44, 32.01], [-10.71, 4.32, 32.03], [-10.64, 4.21, 29.07], [-10.76, 1.35, 29.11], [-7.64, 4.34, 37.74], [-7.64, 1.45, 38.03], [-7.64, 1.45, 35.01], [-7.64, 4.33, 34.93], [-7.69, 4.35, 32.0], [-7.63, 1.47, 32.02], [-7.49, 1.53, 29.03], [-7.6, 4.4, 29.06], [-1.48, 4.34, 37.74], [-1.47, 1.45, 38.03], [-1.47, 1.45, 35.01], [-1.48, 4.33, 34.93], [-1.42, 4.35, 32.0], [-1.48, 1.47, 32.05], [-1.49, 1.53, 29.07], [-1.5, 4.4, 29.05]], "largest_force_eV_per_A": 0.046}, "run_times": ["structure search with the learned potential PET-MAD and D3 (140 atoms): 244 s on 16 vCPUs (AMD EPYC).", "r²SCAN+rVV10 potentials and edges of a bulk crystal in our DFT code (12 atoms): 6 s on 16 vCPUs (AMD EPYC).", "HSE06 band edges of a bulk crystal in our DFT code (12 atoms): 13 s on 16 vCPUs (AMD EPYC).", "r²SCAN+rVV10 relaxation of a slab in our DFT code, 3 runs (32 to 140 atoms): 40 to 577 s each on 16 vCPUs (Intel Xeon).", "r²SCAN+rVV10 single point of a slab in our DFT code, 3 runs (32 to 140 atoms): 13 to 394 s each on 16 vCPUs (AMD EPYC, Intel Xeon)."]}